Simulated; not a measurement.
{"formula": "Sr6Al7O16F", "space_group": "I-42d", "property": "surface energy and band edges", "of": {"face": "(1 0 1)", "terminations": ["O, with Sr at 0.36 Å, AlO at 0.51 Å, half a plane of O at 0.66 Å and O at 0.87 Å beneath it as cut", "half a plane of O, with O at 0.81 Å beneath it as cut"]}, "method": {"name": "r²SCAN on a slab", "program": "dft"}, "notes": ["The cut isn't flat, but goes round some atoms.", "The cut breaks 9.3 Sr–O (2.44 to 2.94 Å) and 3.7 Al–O (1.75 to 1.79 Å) bonds per nm², for the two new faces together.", "The slab's two sides differ, so its energy and stress are their means, and any pair of numbers is in the order of the terminations.", "The slab is bare and stoichiometric. A learned potential (PET-OMat) chose its cut.", "The remaining notes are on the crystal's structure and ground state.", "The gap in r²SCAN is typically 20 to 30% too narrow, by our tests."], "caution": "Some of these results are doubtful; see the notes after them.", "structure": {"cell": {"a": 12.376, "c": 12.187}, "sites": [["Sr", "8c", 0, 0, 0.2993], ["Sr", "8d", 0.1057, 0.25, 0.125], ["Sr", "8d", 0.6403, 0.25, 0.125], ["Al", "4a", 0, 0, 0], ["Al", "8d", 0.3731, 0.25, 0.125], ["Al", "16e", 0.0163, 0.7301, 0.392], ["O", "16e", 0.0378, 0.2021, 0.7262], ["O", "16e", 0.048, 0.6021, 0.3373], ["O", "16e", 0.0669, 0.1907, 0.3119], ["O", "16e", 0.1474, 0.7153, 0.8309], ["F", "4b", 0, 0, 0.5]], "relaxed_in": "r²SCAN", "starting_structure": "a guess, made by putting other elements into another crystal's structure, and relaxing or resizing it with learned potentials", "slab": {"atoms": 180, "thickness_A": 26.1, "surface_cell": {"a": 10.66, "b": 10.66, "gamma": 109.1}}}, "values": {"mean_surface_energy_J_per_m2": null, "ionisation_energy_eV": null, "electron_affinity_eV": null}, "ground_state": {"method": "r²SCAN", "program": "dft", "energy_above_hull_meV_per_atom": 1, "magnetic_order": "none"}, "notes_on_the_results": {"notes": ["As cut, the slab has an electric field inside, from a polar cut or from charge that passes between its sides, and it wasn't relaxed. Another termination of this face needn't have one. Such a field tilts a slab's levels, and makes its energy depend on its thickness. So its figures are unreliable, and none is given as a value."], "on_the_method": {"known_error": "None applies, since it gives no value."}}, "run_times": {"this_property": ["The learned potential PET-OMat, first guess at the structure, which DFT may not use (60 atoms): 20 s on 4 vCPUs (AMD EPYC).", "The learned potential PET-OMat, screening and relaxations of candidate slabs, 6 runs: from 2.7 min (at most 128 atoms, 1 face) to 12 min (at most 200 atoms, 6 faces) on 16 vCPUs, summing to 45 min.", "r²SCAN single point, 21 runs: from 31 s (120 atoms, 4 k-points, cell with vacuum) to 28 min (180 atoms, 36 k-points, cell with vacuum) on 16 vCPUs, summing to 1.9 h.", "r²SCAN single point, 5 runs (60 atoms): from 70 s (16 k-points) to 2.2 min (14 k-points) on 4 vCPUs (Intel Xeon), summing to 7.7 min.", "r²SCAN single point (300 atoms, 15 k-points, cell with vacuum): 17 min on 32 vCPUs (Intel Xeon).", "r²SCAN relaxation in a fixed cell, 5 runs (cell with vacuum): from 75 s to 3.4 min (both of those: 120 atoms, 4 k-points, 8 steps) on 16 vCPUs, summing to 11 min.", "r²SCAN single point with band energies, 2 runs (180 atoms, bands at 14 k-points, cell with vacuum): 3.5 min (4 k-points) and 14 min (25 k-points) on 16 vCPUs.", "r²SCAN single point with band energies (60 atoms, 2×2×2 k-mesh, bands at 1 k-point): 32 s on 4 vCPUs (Intel Xeon).", "HSE06 single point (60 atoms, 2×2×2 k-mesh): 25 s on 32 vCPUs (Intel Xeon).", "HSE06 single point, 2 runs (120 atoms, 4 k-points, cell with vacuum): 4.3 to 7.2 min each on 16 vCPUs.", "Together these used 63 vCPU-hours.", "These runs were for 7 cuts of its faces together."]}}